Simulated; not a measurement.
{"material": "P-3m1 HfTe₂(0001) on I4₁/amd TbVO₄(110)", "family": "metals on semiconductors and insulators", "design": {"substrate": "TbVO4", "film": "HfTe2", "fit": 1}, "method": "One abrupt interface between two stoichiometric slabs in vacuum, at 0 K, with the film strained to the substrate. Indices are on the axes of each space group's standard setting. Each crystal was relaxed beforehand in r²SCAN+rVV10 in VASP. The learned potential PET-MAD ranked its faces and endings, and with D3 chose the arrangement, and but for magnetic metals and some other magnets set the film's thinning and inner displacements and each slab's far face, which DFT holds as they are. r²SCAN+rVV10 in our DFT code (PAW, 480 eV, dipole correction) relaxed up to 6 Å on each side of the interface, and the same atoms of each slab alone, for up to three pairs of endings. The values are those of the pair with the highest work of separation less the cost of its two cuts, which is the potential's. Band edges are those of the unstrained bulk crystals in HSE06, plus any spin–orbit shift from r²SCAN in VASP, lined up by the atoms' potentials in each slab's middle, and followed to the interface along any field there.", "check_against_measurements": {"summary": "The barriers were compared with published measurements on 249 pairs, whatever face was measured and with a pair's two barriers related by its measured gap, and were 0.45 eV off for electrons and 0.53 for holes (root mean square), with the largest misses on wide gaps. Their differences between two substrates under one metal beat predicting none, though for electrons only narrowly without the gaps of over 5 eV, but those between two metals on one substrate didn't: they were 0.44 eV off against 0.38, though 70% of those measured at 0.2 eV or more had the right sign. The works were compared with those of 62 pairs, mostly from liquid drops on ceramics or glass and then raised by 28% (the median by which the solid metals' calculated surface energies exceed their liquids' measured surface tensions), and were 0.76 J/m² too high on average, most of all on nitrides, SiC and diamond, and their differences were worse than predicting none (1.04 against 0.54 J/m²). The dipole is unchecked. Where two metals' barriers were calculated to differ by 0.65 eV or more, the measured difference was typically a third of that, so a ranking of metals is the calculation's, and may not hold in real contacts. The 25 electron barriers that were calculated at 0.6 eV or less, with 1.5 eV or more for holes, were 0.5 eV too low on average. About a fifth of the library was added after this comparison: most of its magnets, ordered alloys and semimetals, every crystal of over 24 atoms, and those with Pr, Nd or a noble gas. Eleven electron barriers with those metals, seven of them Cr's, were then 0.77 eV off, or 0.43 without Cr on BN, which was 2.2 eV too low. Three more were stopped unfinished.", "properties": {"electron barrier": {"bar": "missed, with an error in a change of substrate of 0.63 eV, against a bar of 0.40 and 1.31 for predicting no change", "least_change_taken_as_resolved": "0.65 eV"}, "hole barrier": {"bar": "missed, with an error in a change of substrate of 0.80 eV, against a bar of 0.40 and 1.71 for predicting no change", "least_change_taken_as_resolved": "0.8 eV"}}, "failed": {"a barrier's change between two metals on one substrate": "an error of 0.44 eV, against a bar of 0.40 and 0.38 for predicting no change", "work of separation": "an error in a change of 1.04 J/m², against a bar of 0.45 and 0.54 for predicting no change"}}, "known_limit": "Against measurements of liquid metals on crystals with a gap, this method's works of separation did worse than predicting no change. They are those of ideal, clean faces, and can be many times the measured ones, above all on diamond, SiC and nitrides. Where our DFT code holds a lanthanide's 4f shell in the core, it uses pslibrary's PAW files with an added f projector. That projector was set by agreement with VASP, so a repeat in VASP isn't wholly independent.", "warnings": ["The 4f electrons of Tb are held in the core, as for a trivalent atom, by pslibrary's PAW files with an added f projector that was set by agreement with VASP.", "Nothing tests whether the two crystals would react, or whether this interface could be grown. Other faces, endings or oxygen contents can give very different values."], "substrate": {"formula": "TbVO4", "space_group": "I4_1/amd", "lattice_lengths_A": [7.128, 7.128, 6.293], "face": "(110)", "cells_in_the_ending": 1, "outer_planes_before_relaxing": "O₂, TbV at 0.9 Å, O₂ at 1.9 Å, O₂ at 2.5 Å", "hse06_gap_eV": 4.46, "r2scan_rvv10_gap_without_spin_orbit_coupling_eV": 3.3, "spin_orbit_coupling_included": true, "bare_ionisation_energy_eV": 8.8, "bare_electron_affinity_eV": 4.34}, "film": {"formula": "HfTe2", "space_group": "P-3m1", "lattice_lengths_A": [3.964, 3.964, 6.768], "face": "(0001)", "cells_in_the_ending": 1, "outer_planes_before_relaxing": "Te, Hf at 1.7 Å", "note": "The lattice lengths are the unstrained crystal's, and the bare levels the strained film's.", "bare_work_function_eV": 4.82}, "fit": "7 cells of HfTe₂(0001) on 3 of TbVO₄(110), with [1-540] along [1-10], in 95.1 Å² and 186 atoms; the film is strained by +3.9% and −3.9% in the plane and +0.1% along its normal", "values": {"electron_barrier_eV": 0.57, "hole_barrier_eV": 3.89, "work_of_separation_J_per_m2": 0.23, "shortest_distance_across_A": 3.02, "interface_dipole_eV": -0.09}, "standard_errors": {}, "definitions": {"electron_barrier_eV": "The substrate's conduction edge less the Fermi level.", "hole_barrier_eV": "The Fermi level less the substrate's valence edge.", "work_of_separation_J_per_m2": "The energy to part the interface into two relaxed slabs, with the film still strained.", "shortest_distance_across_A": "The shortest distance between an atom of the substrate and one of the film.", "interface_dipole_eV": "How far joining raises the film's levels against the substrate's, from where a common vacuum level puts them."}, "search": ["the learned potential PET-MAD, with D3's dispersion, relaxed 32 placings, and has a work of separation of 0.28 J/m² for this one", "TbVO₄ ends, before relaxing and in one cell of its face, in O₂, TbV at 0.9 Å, O₂ at 1.9 Å, O₂ at 2.5 Å", "HfTe₂ ends, before relaxing and in one cell of its face, in Te, Hf at 1.7 Å", "the potential has no spin, and was given Y in place of Tb"], "other_endings": [], "bonding": "shortest distance across 3.02 Å (Te–O, the film's atom first); contacts within 1.17 times their covalent radii and 0.7 Å of both atoms' shortest: Te–Tb 1.1 per nm² at 3.83 Å", "structure": {"cell_A": [[-8.55, 5.338, 0.0], [-0.724, -10.676, 0.0], [0.0, 0.0, 46.08]], "symbols": "O O Tb V O O O O Tb V O O O O Tb V O O O O Tb V O O O O Tb V O O O O Tb V O O O O Tb V O O O O Tb V O O O O Tb V O O O O Tb V O O O O Tb V O O O O Tb V O O O O Tb V O O O O Tb V O O O O Tb V O O O O Tb V O O O O Tb V O O O O Tb V O O O O Tb V O O O O Tb V O O O O Tb V O O O O Tb V O O O O Tb V O O O O Tb V O O Te Hf Te Te Hf Te Te Hf Te Te Hf Te Te Hf Te Te Hf Te Te Hf Te Te Hf Te Te Hf Te Te Hf Te Te Hf Te Te Hf Te Te Hf Te Te Hf Te", "substrate_atoms": 144, "positions_from_the_learned_potential_A": [[-7.26, 1.22, 6.74], [-4.61, -1.22, 6.73], [-0.36, -5.34, 7.83], [-4.64, -2.67, 7.6], [-8.68, 2.3, 8.55], [-3.21, -2.3, 8.56], [-1.95, -4.92, 9.31], [-1.39, -0.42, 9.32], [-1.67, -2.67, 10.18], [-3.33, -5.34, 10.23], [-3.53, -3.93, 11.15], [-8.35, 3.92, 11.15], [-2.77, -1.42, 11.79], [-0.56, -3.92, 11.79], [-4.64, -2.67, 12.72], [-0.36, -5.34, 12.72], [-4.34, -0.44, 13.65], [-7.54, 0.44, 13.65], [-0.3, -2.23, 14.31], [-3.03, -3.1, 14.31], [-3.33, -5.34, 15.24], [-1.67, -2.67, 15.24], [-1.88, -1.25, 16.17], [-1.46, -4.09, 16.17], [-7.04, 1.25, 16.83], [-4.85, -1.25, 16.83], [-0.36, -5.34, 17.76], [-4.64, -2.67, 17.76], [-8.61, 2.23, 18.69], [-3.27, -2.23, 18.69], [-1.97, -4.9, 19.35], [-1.37, -0.44, 19.35], [-1.67, -2.67, 20.28], [-3.33, -5.34, 20.28], [-3.53, -3.92, 21.22], [-8.35, 3.92, 21.22], [-2.77, -1.41, 21.86], [-0.57, -3.92, 21.88], [-4.64, -2.67, 22.8], [-0.36, -5.34, 22.79], [-4.36, -0.43, 23.68], [-7.53, 0.42, 23.7], [-0.22, -2.3, 24.45], [-3.08, -3.07, 24.41], [-3.33, -5.34, 25.19], [-1.68, -2.65, 25.35], [-1.73, -1.16, 26.17], [-1.68, -4.05, 26.3], [-2.04, -9.46, 6.74], [-7.22, 4.12, 6.73], [-2.97, 0.0, 7.83], [-7.25, 2.67, 7.6], [-3.46, -8.38, 8.55], [-5.82, 3.04, 8.56], [-4.56, 0.42, 9.31], [-4.72, -5.76, 9.32], [-5.0, -8.01, 10.18], [-5.94, 0.0, 10.23], [-6.14, 1.41, 11.15], [-3.13, -6.75, 11.15], [-6.1, -6.76, 11.79], [-3.17, 1.42, 11.79], [-7.25, 2.67, 12.72], [-2.97, -0.0, 12.72], [-7.67, -5.77, 13.65], [-1.6, 0.44, 13.65], [-3.63, -7.57, 14.31], [-5.64, 2.23, 14.31], [-5.94, -0.0, 15.24], [-4.28, 2.67, 15.24], [-5.21, -6.59, 16.17], [-4.07, 1.25, 16.17], [-1.82, -9.43, 16.83], [-7.46, 4.09, 16.83], [-2.97, -0.0, 17.76], [-7.25, 2.67, 17.76], [-3.4, -8.44, 18.69], [-5.88, 3.1, 18.69], [-4.57, 0.44, 19.35], [-4.7, -5.77, 19.35], [-4.28, 2.67, 20.28], [-5.94, -0.0, 20.28], [-6.14, 1.42, 21.22], [-3.13, -6.75, 21.22], [-6.09, -6.75, 21.88], [-3.17, 1.41, 21.86], [-7.24, 2.67, 22.8], [-2.97, 0.0, 22.77], [-7.7, -5.76, 23.68], [-1.58, 0.43, 23.68], [-3.58, -7.61, 24.41], [-5.72, 2.3, 24.45], [-5.95, -0.02, 25.17], [-4.27, 2.65, 25.36], [-4.98, -6.62, 26.3], [-4.23, 1.16, 26.18], [-4.65, -4.12, 6.74], [-2.0, -6.56, 6.73], [-6.31, -5.34, 7.83], [-2.03, -8.01, 7.6], [-6.07, -3.04, 8.55], [-0.6, -7.64, 8.56], [-7.89, -4.92, 9.31], [-7.33, -0.42, 9.32], [-7.61, -2.67, 10.18], [-0.72, -10.68, 10.23], [-0.92, -9.26, 11.15], [-5.74, -1.41, 11.15], [-8.71, -1.42, 11.79], [-6.5, -3.92, 11.79], [-2.03, -8.01, 12.72], [-6.3, -5.34, 12.72], [-1.73, -5.77, 13.65], [-4.94, -4.9, 13.65], [-6.24, -2.23, 14.31], [-8.98, -3.1, 14.31], [-9.27, -5.34, 15.24], [-7.61, -2.67, 15.24], [-7.82, -1.25, 16.17], [-7.4, -4.09, 16.17], [-4.43, -4.09, 16.83], [-2.24, -6.59, 16.83], [-6.3, -5.34, 17.76], [-2.03, -8.01, 17.76], [-6.0, -3.1, 18.69], [-0.66, -7.57, 18.69], [-7.91, -4.9, 19.35], [-7.31, -0.44, 19.35], [-7.61, -2.67, 20.28], [-9.27, -5.34, 20.28], [-0.91, -9.26, 21.22], [-5.75, -1.42, 21.22], [-8.72, -1.41, 21.87], [-6.49, -3.93, 21.87], [-2.02, -8.01, 22.8], [-6.3, -5.34, 22.79], [-1.74, -5.76, 23.73], [-4.94, -4.91, 23.74], [-6.19, -2.29, 24.46], [-9.04, -3.04, 24.47], [-0.72, -10.66, 25.16], [-7.61, -2.67, 25.41], [-7.6, -1.23, 26.31], [-7.59, -4.13, 26.27], [-5.04, -4.49, 39.35], [-7.16, -3.73, 37.6], [-6.94, -6.01, 35.85], [-5.23, -4.47, 32.54], [-7.34, -3.74, 30.76], [-7.11, -6.01, 29.03], [-1.17, -3.73, 39.35], [-3.29, -2.96, 37.6], [-3.07, -5.25, 35.85], [-1.35, -3.74, 32.53], [-3.47, -2.96, 30.8], [-3.26, -5.25, 29.03], [-2.7, -7.54, 39.35], [-4.82, -6.78, 37.6], [-3.88, 1.61, 35.85], [-2.86, -7.5, 32.55], [-5.01, -6.77, 30.82], [-4.04, 1.64, 29.12], [-5.85, 2.37, 39.35], [-7.97, 3.14, 37.6], [-7.75, 0.85, 35.85], [-6.04, 2.37, 32.57], [-8.13, 3.14, 30.8], [-7.92, 0.87, 29.01], [-7.38, -1.44, 39.35], [-0.95, -6.01, 37.6], [-0.73, -8.3, 35.85], [-7.57, -1.44, 32.52], [-1.11, -6.01, 30.75], [-0.91, -8.3, 29.02], [-8.91, -5.25, 39.35], [-1.76, 0.85, 37.6], [-1.54, -1.44, 35.85], [-9.07, -5.23, 32.56], [-1.92, 0.86, 30.83], [-1.72, -1.43, 29.12], [-3.51, -0.68, 39.35], [-5.63, 0.09, 37.6], [-5.41, -2.2, 35.85], [-3.71, -0.67, 32.56], [-5.81, 0.09, 30.78], [-5.58, -2.19, 29.02]], "relaxed_positions_A": [[-7.26, 1.22, 6.74], [-4.61, -1.22, 6.73], [-0.36, -5.34, 7.83], [-4.64, -2.67, 7.6], [-8.68, 2.3, 8.55], [-3.21, -2.3, 8.56], [-1.95, -4.92, 9.31], [-1.39, -0.42, 9.32], [-1.67, -2.67, 10.18], [-3.33, -5.34, 10.23], [-3.53, -3.93, 11.15], [-8.35, 3.92, 11.15], [-2.77, -1.42, 11.79], [-0.56, -3.92, 11.79], [-4.64, -2.67, 12.72], [-0.36, -5.34, 12.72], [-4.34, -0.44, 13.65], [-7.54, 0.44, 13.65], [-0.3, -2.23, 14.31], [-3.03, -3.1, 14.31], [-3.33, -5.34, 15.24], [-1.67, -2.67, 15.24], [-1.88, -1.25, 16.17], [-1.46, -4.09, 16.17], [-7.04, 1.25, 16.83], [-4.85, -1.25, 16.83], [-0.36, -5.34, 17.76], [-4.64, -2.67, 17.76], [-8.61, 2.23, 18.69], [-3.27, -2.23, 18.69], [-1.97, -4.9, 19.35], [-1.37, -0.44, 19.35], [-1.67, -2.67, 20.28], [-3.33, -5.34, 20.28], [-3.54, -3.92, 21.21], [-8.35, 3.92, 21.21], [-2.77, -1.41, 21.86], [-0.58, -3.93, 21.88], [-4.64, -2.67, 22.82], [-0.37, -5.34, 22.8], [-4.36, -0.43, 23.69], [-7.52, 0.42, 23.7], [-0.23, -2.29, 24.45], [-3.09, -3.08, 24.42], [-3.33, -5.34, 25.26], [-1.68, -2.65, 25.35], [-1.73, -1.17, 26.17], [-1.65, -4.05, 26.3], [-2.04, -9.46, 6.74], [-7.22, 4.12, 6.73], [-2.97, 0.0, 7.83], [-7.25, 2.67, 7.6], [-3.46, -8.38, 8.55], [-5.82, 3.04, 8.56], [-4.56, 0.42, 9.31], [-4.72, -5.76, 9.32], [-5.0, -8.01, 10.18], [-5.94, 0.0, 10.23], [-6.14, 1.41, 11.15], [-3.13, -6.75, 11.15], [-6.1, -6.76, 11.79], [-3.17, 1.42, 11.79], [-7.25, 2.67, 12.72], [-2.97, 0.0, 12.72], [-7.67, -5.77, 13.65], [-1.6, 0.44, 13.65], [-3.63, -7.57, 14.31], [-5.64, 2.23, 14.31], [-5.94, 0.0, 15.24], [-4.28, 2.67, 15.24], [-5.21, -6.59, 16.17], [-4.07, 1.25, 16.17], [-1.82, -9.43, 16.83], [-7.46, 4.09, 16.83], [-2.97, 0.0, 17.76], [-7.25, 2.67, 17.76], [-3.4, -8.44, 18.69], [-5.88, 3.1, 18.69], [-4.57, 0.44, 19.35], [-4.7, -5.77, 19.35], [-4.28, 2.67, 20.28], [-5.94, 0.0, 20.28], [-6.14, 1.42, 21.21], [-3.13, -6.75, 21.21], [-6.09, -6.75, 21.88], [-3.18, 1.41, 21.86], [-7.24, 2.67, 22.81], [-2.97, 0.0, 22.78], [-7.69, -5.76, 23.69], [-1.58, 0.44, 23.69], [-3.58, -7.6, 24.42], [-5.72, 2.29, 24.45], [-5.95, -0.01, 25.21], [-4.27, 2.65, 25.36], [-5.0, -6.62, 26.3], [-4.23, 1.18, 26.19], [-4.65, -4.12, 6.74], [-2.0, -6.56, 6.73], [-6.31, -5.34, 7.83], [-2.03, -8.01, 7.6], [-6.07, -3.04, 8.55], [-0.6, -7.64, 8.56], [-7.89, -4.92, 9.31], [-7.33, -0.42, 9.32], [-7.61, -2.67, 10.18], [-0.72, -10.68, 10.23], [-0.92, -9.26, 11.15], [-5.74, -1.41, 11.15], [-8.71, -1.42, 11.79], [-6.5, -3.92, 11.79], [-2.03, -8.01, 12.72], [-6.3, -5.34, 12.72], [-1.73, -5.77, 13.65], [-4.94, -4.9, 13.65], [-6.24, -2.23, 14.31], [-8.98, -3.1, 14.31], [-9.27, -5.34, 15.24], [-7.61, -2.67, 15.24], [-7.82, -1.25, 16.17], [-7.4, -4.09, 16.17], [-4.43, -4.09, 16.83], [-2.24, -6.59, 16.83], [-6.3, -5.34, 17.76], [-2.03, -8.01, 17.76], [-6.0, -3.1, 18.69], [-0.66, -7.57, 18.69], [-7.91, -4.9, 19.35], [-7.31, -0.44, 19.35], [-7.61, -2.67, 20.28], [-9.27, -5.34, 20.28], [-0.92, -9.26, 21.21], [-5.74, -1.42, 21.21], [-8.72, -1.4, 21.87], [-6.5, -3.93, 21.87], [-2.03, -8.0, 22.82], [-6.3, -5.34, 22.8], [-1.74, -5.76, 23.74], [-4.93, -4.92, 23.74], [-6.18, -2.28, 24.45], [-9.04, -3.05, 24.45], [-0.72, -10.66, 25.2], [-7.61, -2.67, 25.4], [-7.63, -1.23, 26.28], [-7.58, -4.12, 26.26], [-5.05, -4.49, 39.37], [-7.17, -3.73, 37.62], [-6.95, -6.02, 35.87], [-5.23, -4.47, 32.58], [-7.34, -3.73, 30.8], [-7.11, -6.03, 29.09], [-1.18, -3.73, 39.37], [-3.3, -2.97, 37.62], [-3.08, -5.25, 35.87], [-1.35, -3.75, 32.59], [-3.46, -2.95, 30.86], [-3.26, -5.25, 29.08], [-2.71, -7.54, 39.37], [-4.83, -6.78, 37.62], [-3.89, 1.61, 35.87], [-2.86, -7.5, 32.6], [-5.01, -6.78, 30.88], [-4.03, 1.63, 29.17], [-5.86, 2.37, 39.37], [-7.98, 3.13, 37.62], [-7.76, 0.85, 35.87], [-6.03, 2.37, 32.63], [-8.13, 3.15, 30.88], [-7.9, 0.88, 29.07], [-7.39, -1.44, 39.37], [-0.96, -6.02, 37.62], [-0.74, -8.31, 35.87], [-7.56, -1.44, 32.56], [-1.11, -6.01, 30.8], [-0.92, -8.31, 29.07], [-8.93, -5.26, 39.37], [-1.77, 0.85, 37.62], [-1.55, -1.44, 35.87], [-9.06, -5.23, 32.61], [-1.93, 0.86, 30.9], [-1.71, -1.42, 29.18], [-3.52, -0.68, 39.37], [-5.64, 0.08, 37.62], [-5.42, -2.2, 35.87], [-3.7, -0.68, 32.62], [-5.8, 0.1, 30.84], [-5.56, -2.18, 29.07]], "largest_force_eV_per_A": 0.059}, "run_times": ["structure search with the learned potential PET-MAD and D3 (186 atoms): 377 s on 16 vCPUs (AMD EPYC).", "r²SCAN+rVV10 potentials and edges of a bulk crystal in our DFT code (12 atoms): 8 s on 16 vCPUs (AMD EPYC).", "HSE06 band edges of a bulk crystal in our DFT code (12 atoms): 52 s on 16 vCPUs (AMD EPYC).", "r²SCAN+rVV10 relaxation of a slab in our DFT code, 3 runs (42 to 186 atoms): 27 to 486 s each on 16 vCPUs (AMD EPYC, Intel Xeon).", "r²SCAN+rVV10 single point of a slab in our DFT code (186 atoms): 608 s on 60 vCPUs (AMD EPYC).", "r²SCAN+rVV10 single point of a slab in our DFT code, 2 runs (42 to 144 atoms): 119 to 214 s each on 16 vCPUs (Intel Xeon)."]}